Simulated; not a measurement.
{"subject": "Diffusion of P along the Σ9 (221)[1-10] symmetric tilt boundary of Rh (fcc)", "series": ["Solutes and the host's own atoms diffusing along the Σ9 (221)[1-10] symmetric tilt boundary of Rh (fcc), in which the moving element changes", "Diffusion of P along grain boundaries of Rh (fcc), in which the boundary changes", "Diffusion of P along the Σ9 (221)[1-10] symmetric tilt boundary of metals, in which the host changes"], "method": "Plane-wave PAW r²SCAN, at a cutoff of 450 eV, with no spin–orbit coupling, zero-point energy, tunnelling or entropy. The periodic cell has 152 sites and one defect, 9.7 Å from its images. Its size is fixed, as are the atoms at its second boundary, 12.3 Å away. The perfect crystal's cell has 108 sites, and meshes that are about as dense. A learned potential proposed the defect's forms and the hops between them, some of several atoms at once, within about 4.5 Å of the boundary. An optimiser of ours then relaxed on r²SCAN's forces the forms that might be lowest, and the forms and saddles of the lowest routes, aiming at 0.03 eV/Å, on 4 k-points and with a Gaussian smearing of 0.25 eV. Those runs had no spin. It passed by those of the host's hops that the potential, corrected by the case's DFT results, put about 0.3 eV or more under their route's top. Hops in which atoms pass from site to site in a ring round the cell were left out. Each relaxed hop was traced from end to end, in steps that move no atom by more than about 1 Å, so a short one may have no points but its ends and its top. No frequencies were calculated. Each energy is a single point on 28 k-points, with a search for lower electronic states, extrapolated from a smearing of 0.15 eV. There the program solves a few k-points and interpolates to the rest, and the search's trials take a coarser mesh. The other methods are such single points on r²SCAN's deciding structures, on 28 k-points, scaled to their own volume of Rh: PBEsol (360 eV, lengths × 0.9943) and RPBE (360 eV, lengths × 1.0142). Lengths, charges and moments are r²SCAN's. A route is a chain of hops that carries P on without end, at least partly along the named direction, and its migration barrier is its highest point over that defect's lowest form. A guest and its vacancy or extra atom travel together, within about half the cell's width, so routes on which they part are left out. Each activation energy counts from the lowest state in its own cell, so where the boundary binds the mover it can have a higher one than the crystal and still carry more. An activation energy adds the cost of forming that defect from the lowest state of P in the same cell, with the host's atoms taken from or given to the perfect crystal.", "known_errors": "In random cases without a gap, a second search, twice as hard and on another potential, changed the easiest direction's value by 0.03 eV on average (2% of the mean value), and by over 0.1 eV in 4 of 32, and the other direction's by 0.02 eV on average (1% of the mean value), and by over 0.1 eV in 3 of 32. In tests, mostly of metals' grain boundaries, a new search in a cell of about twice the area changed the easiest direction's value by 0.15 eV on average (8% of the mean value), and by over 0.1 eV in 7 of 12, and the other direction's by 0.13 eV on average (6% of the mean value), and by over 0.1 eV in 3 of 11. One ordered boundary or interface at 0 K isn't a real one, which is more disordered and has many routes.", "lab_check": "This sort missed its lab check, of activation energies in metals. Differences between guests in one metal were off by 0.41 eV, or 148% of their measured size. Differences between metals' self-diffusion were off by 0.50 eV, or 54% of their measured size. Most guests' measurements are of the triple product, which includes segregation, and were compared with the route's top over the guest in the perfect crystal. The median of three of our higher-energy boundaries stood for a polycrystal. Each was taken in its easiest direction, though a real polycrystal needs the harder ones too.", "clean_boundary": {"method": "r²SCAN", "crystal": "fcc", "sigma": 9, "disorientation_deg": 38.94, "energy_J_m2": 1.179, "excess_volume_A": 0.27, "work_of_separation_J_m2": 3.84, "roomiest_hole_radius_A": 2.08, "roomiest_hole_radius_in_the_bulk_A": 1.9, "repeat_in_coincidence_cells": 1, "found_by": "A search of 1,850 trials on interatomic potentials, ranked by the learned PET-MAD, varied the grains' slide, the boundary's number of atoms and its repeat, at the crystal's composition. r²SCAN relaxed the lowest candidates, and this is the lowest of those that ended soundly, or the simplest that ties with it."}, "doubts": ["Some of these results are doubtful; see the notes after them."], "in_the_perfect_crystal": [{"defect": "P on a site", "searched": {"PET-MAD": {"starts": 5, "forms": 1}, "r²SCAN": {"forms": 1}}, "forms": [{"form": "A", "P": {"neighbours_A": {"Rh": [2.61, 2.62, 2.63, 2.64, 2.65, 2.67, 2.67, 2.68, 2.68, 2.7, 2.71, 2.71]}, "next_atom_beyond_those_A": 3.76, "Voronoi_volume_A3": 13.4, "from_the_nearest_Rh_site_A": 0.06, "Bader_charge_e": -0.1}, "over_the_lowest_form_eV": {"r²SCAN": 0.0}}], "lowest_form_over_the_lowest_state_of_P_here_eV": {"r²SCAN": 0.0, "PBEsol": 0.0, "RPBE": 0.0}}, {"defect": "P in place of Rh, with one Rh vacancy", "searched": {"PET-MAD": {"starts": 20, "forms": 6, "paths": 21}, "r²SCAN": {"forms": 1, "paths": 2, "further_tops_looked_at": 1}}, "forms": [{"form": "A", "P": {"neighbours_A": {"Rh": [2.26, 2.26, 2.27, 2.27]}, "next_atom_beyond_those_A": 3.0, "Voronoi_volume_A3": 16.0, "from_the_nearest_Rh_site_A": 1.34, "Bader_charge_e": 0.22}, "emptiest_Rh_site_before_it_was_emptied": {"neighbours_A": {"Rh": [2.69, 2.69, 2.69, 2.69, 2.69, 2.69, 2.69, 2.69, 2.69, 2.69, 2.69, 2.69]}, "next_atom_beyond_those_A": 3.8, "Voronoi_volume_A3": 13.7}, "nearest_atom_to_that_site_now_A": 1.35, "P_to_that_A": 1.35, "over_the_lowest_form_eV": {"r²SCAN": 0.0}}], "lowest_form_over_the_lowest_state_of_P_here_eV": {"r²SCAN": 1.33, "PBEsol": 1.72, "RPBE": 1.25}, "main_hops": [{"hop": 1, "between_forms": ["A", "A"], "atoms_that_move_A": [["Rh", 2.58], ["Rh", 2.58], ["P", 1.9]], "P_at_the_top": {"neighbours_A": {"Rh": [2.22, 2.33, 2.33, 2.4, 2.4, 2.63, 2.67, 2.67]}, "next_atom_beyond_those_A": 2.9, "Voronoi_volume_A3": 12.1, "Bader_charge_e": 0.1}, "top_over_its_two_ends_eV": {"r²SCAN": [0.74, 0.74]}, "top_over_the_lowest_form_eV": {"r²SCAN": 0.74}}], "lowest_route_in_any_direction": {"hops_in_a_repeat": 2, "repeat_A": 3.8, "highest_hop": 1, "migration_barrier_eV": {"r²SCAN": 0.74, "PBEsol": 0.79, "RPBE": 0.65}}}, {"defect": "P as an interstitial, or on a site beside an interstitial Rh atom", "searched": {"PET-MAD": {"starts": 41, "forms": 2, "paths": 21}, "r²SCAN": {"forms": 2, "paths": 3}}, "forms": [{"form": "A", "P": {"neighbours_A": {"Rh": [2.15, 2.15, 2.15, 2.15, 2.15, 2.15]}, "next_atom_beyond_those_A": 3.33, "Voronoi_volume_A3": 9.9, "from_the_nearest_Rh_site_A": 1.9, "Bader_charge_e": 0.57}, "over_the_lowest_form_eV": {"r²SCAN": 0.0}}, {"form": "B", "P": {"neighbours_A": {"Rh": [2.06, 2.06, 2.06, 2.06]}, "next_atom_beyond_those_A": 3.16, "Voronoi_volume_A3": 11.9, "from_the_nearest_Rh_site_A": 1.64, "Bader_charge_e": 0.93}, "over_the_lowest_form_eV": {"r²SCAN": 2.03}}], "lowest_form_over_the_lowest_state_of_P_here_eV": {"r²SCAN": 1.03, "PBEsol": 1.43, "RPBE": 0.8}, "main_hops": [{"hop": 1, "between_forms": ["A", "B"], "atoms_that_move_A": [["P", 1.64]], "P_at_the_top": {"neighbours_A": {"Rh": [2.03, 2.03, 2.03, 2.19]}, "next_atom_beyond_those_A": 2.81, "Voronoi_volume_A3": 11.4, "Bader_charge_e": 0.9}, "top_over_its_two_ends_eV": {"r²SCAN": [2.13, 0.11]}, "top_over_the_lowest_form_eV": {"r²SCAN": 2.13}}], "lowest_route_in_any_direction": {"hops_in_a_repeat": 2, "repeat_A": 2.69, "highest_hop": 1, "migration_barrier_eV": {"r²SCAN": 2.13, "PBEsol": 2.21, "RPBE": 1.97}}}], "at_the_boundary": [{"defect": "P on a site", "searched": {"PET-MAD": {"starts": 23, "forms": 7}, "r²SCAN": {"forms": 1}}, "forms": [{"form": "A", "P": {"height_A": 0.58, "neighbours_A": {"Rh": [2.27, 2.36, 2.36, 2.47, 2.52, 2.54, 2.65, 2.66, 2.78, 2.8]}, "next_atom_beyond_those_A": 3.68, "Voronoi_volume_A3": 12.2, "from_the_nearest_Rh_site_A": 0.18, "Bader_charge_e": 0.01}, "over_the_lowest_form_eV": {"r²SCAN": 0.0}}], "lowest_form_over_the_lowest_state_of_P_here_eV": {"r²SCAN": 0.57, "PBEsol": 0.46, "RPBE": 0.54}}, {"defect": "P in place of Rh, with one Rh vacancy", "searched": {"PET-MAD": {"starts": 176, "forms": 198, "paths": 800}, "r²SCAN": {"forms": 10, "paths": 11, "further_tops_looked_at": 10}}, "forms": [{"form": "A", "P": {"height_A": 0.5, "neighbours_A": {"Rh": [2.3, 2.3, 2.38, 2.39, 2.41, 2.51, 2.53, 2.77, 2.88]}, "next_atom_beyond_those_A": 3.35, "Voronoi_volume_A3": 12.3, "from_the_nearest_Rh_site_A": 0.18, "Bader_charge_e": 0.05}, "emptiest_Rh_site_before_it_was_emptied": {"height_A": 0.55, "neighbours_A": {"Rh": [2.49, 2.6, 2.6, 2.62, 2.64, 2.64, 2.65, 2.65, 2.69, 2.69]}, "next_atom_beyond_those_A": 3.67, "Voronoi_volume_A3": 14.1}, "nearest_atom_to_that_site_now_A": 1.88, "P_to_that_A": 2.59, "over_the_lowest_form_eV": {"r²SCAN": 0.0}}, {"form": "B", "P": {"height_A": 0.61, "neighbours_A": {"Rh": [2.27, 2.29, 2.32, 2.32, 2.35, 2.48]}, "next_atom_beyond_those_A": 2.78, "Voronoi_volume_A3": 12.2, "from_the_nearest_Rh_site_A": 0.69, "Bader_charge_e": 0.15}, "emptiest_Rh_site_before_it_was_emptied": {"height_A": 0.55, "neighbours_A": {"Rh": [2.49, 2.6, 2.6, 2.62, 2.64, 2.64, 2.65, 2.65, 2.69, 2.69]}, "next_atom_beyond_those_A": 3.67, "Voronoi_volume_A3": 14.1}, "nearest_atom_to_that_site_now_A": 1.54, "P_to_that_A": 3.77, "host_atoms_well_off_their_sites": 2, "over_the_lowest_form_eV": {"r²SCAN": 0.21}}, {"form": "C", "P": {"height_A": 1.26, "neighbours_A": {"Rh": [2.3, 2.36, 2.39, 2.42, 2.44, 2.51, 2.67]}, "next_atom_beyond_those_A": 3.01, "Voronoi_volume_A3": 13.9, "from_the_nearest_Rh_site_A": 0.26, "Bader_charge_e": 0.05}, "emptiest_Rh_site_before_it_was_emptied": {"height_A": 1.1, "neighbours_A": {"Rh": [2.49, 2.6, 2.6, 2.67, 2.67, 2.69, 2.69, 2.69, 2.76, 2.76]}, "next_atom_beyond_those_A": 3.26, "Voronoi_volume_A3": 14.9}, "nearest_atom_to_that_site_now_A": 2.28, "P_to_that_A": 2.73, "over_the_lowest_form_eV": {"r²SCAN": 0.33}}, {"form": "D", "P": {"height_A": 0.36, "neighbours_A": {"Rh": [2.26, 2.26, 2.32, 2.4, 2.46, 2.54]}, "next_atom_beyond_those_A": 3.31, "Voronoi_volume_A3": 14.9, "from_the_nearest_Rh_site_A": 1.33, "Bader_charge_e": 0.1}, "emptiest_Rh_site_before_it_was_emptied": {"height_A": 1.68, "neighbours_A": {"Rh": [2.64, 2.64, 2.65, 2.65, 2.69, 2.69, 2.7, 2.72, 2.72, 2.76, 2.76]}, "next_atom_beyond_those_A": 3.26, "Voronoi_volume_A3": 14.6}, "nearest_atom_to_that_site_now_A": 1.73, "P_to_that_A": 1.73, "host_atoms_well_off_their_sites": 1, "over_the_lowest_form_eV": {"r²SCAN": 0.57}}, {"form": "E", "P": {"height_A": 1.28, "neighbours_A": {"Rh": [2.3, 2.44, 2.44, 2.44, 2.45, 2.5, 2.62, 2.79, 2.98]}, "next_atom_beyond_those_A": 3.43, "Voronoi_volume_A3": 13.5, "from_the_nearest_Rh_site_A": 0.24, "Bader_charge_e": 0.01}, "emptiest_Rh_site_before_it_was_emptied": {"height_A": 1.68, "neighbours_A": {"Rh": [2.64, 2.64, 2.65, 2.65, 2.69, 2.69, 2.7, 2.72, 2.72, 2.76, 2.76]}, "next_atom_beyond_those_A": 3.26, "Voronoi_volume_A3": 14.6}, "nearest_atom_to_that_site_now_A": 2.5, "P_to_that_A": 2.83, "over_the_lowest_form_eV": {"r²SCAN": 0.78}}, {"form": "F", "P": {"height_A": 1.91, "neighbours_A": {"Rh": [2.41, 2.42, 2.46, 2.48, 2.57, 2.58, 2.6, 2.89, 2.94, 2.96]}, "next_atom_beyond_those_A": 3.46, "Voronoi_volume_A3": 14.0, "from_the_nearest_Rh_site_A": 0.29, "Bader_charge_e": -0.06}, "emptiest_Rh_site_before_it_was_emptied": {"height_A": 1.1, "neighbours_A": {"Rh": [2.49, 2.6, 2.6, 2.67, 2.67, 2.69, 2.69, 2.69, 2.76, 2.76]}, "next_atom_beyond_those_A": 3.26, "Voronoi_volume_A3": 14.9}, "nearest_atom_to_that_site_now_A": 2.26, "P_to_that_A": 2.75, "over_the_lowest_form_eV": {"r²SCAN": 0.91}}], "lowest_form_over_the_lowest_state_of_P_here_eV": {"r²SCAN": 1.57, "PBEsol": 1.56, "RPBE": 1.45}, "main_hops": [{"hop": 1, "between_forms": ["A", "A"], "atoms_that_move_A": [["P", 2.49]], "P_at_the_top": {"height_A": 0.59, "neighbours_A": {"Rh": [2.23, 2.24, 2.26, 2.28, 2.56, 2.63]}, "next_atom_beyond_those_A": 3.01, "Voronoi_volume_A3": 13.2, "Bader_charge_e": 0.15}, "top_over_its_two_ends_eV": {"r²SCAN": [0.21, 0.21]}, "top_over_the_lowest_form_eV": {"r²SCAN": 0.21}}, {"hop": 2, "between_forms": ["one that isn't listed", "B"], "atoms_that_move_A": [["Rh", 1.47]], "Rh_at_the_top": {"height_A": 0.23, "neighbours_A": {"Rh": [2.59, 2.62, 2.62, 2.64, 2.77, 2.86, 3.05, 3.11, 3.16, 3.17, 3.2, 3.24], "P": [2.97]}, "next_atom_beyond_those_A": 3.61, "Voronoi_volume_A3": 17.2, "Bader_charge_e": 0.04}, "top_over_the_lowest_form_eV": {"r²SCAN": 0.58}}, {"hop": 3, "between_forms": ["A", "B"], "atoms_that_move_A": [["Rh", 2.33], ["Rh", 1.55]], "Rh_at_the_top": {"height_A": 0.56, "neighbours_A": {"P": [2.35], "Rh": [2.54, 2.57, 2.57, 2.58, 2.62, 2.65, 2.74, 2.8]}, "next_atom_beyond_those_A": 3.4, "Voronoi_volume_A3": 14.6, "Bader_charge_e": -0.04}, "top_over_its_two_ends_eV": {"r²SCAN": [0.61, 0.4]}, "top_over_the_lowest_form_eV": {"r²SCAN": 0.61}}, {"hop": 4, "between_forms": ["D", "F"], "atoms_that_move_A": [["P", 1.82], ["Rh", 1.41]], "P_at_the_top": {"height_A": 1.39, "neighbours_A": {"Rh": [2.36, 2.37, 2.39, 2.48]}, "next_atom_beyond_those_A": 2.75, "Voronoi_volume_A3": 14.6, "Bader_charge_e": -0.04}, "top_over_its_two_ends_eV": {"r²SCAN": [0.54, 0.2]}, "top_over_the_lowest_form_eV": {"r²SCAN": 1.12}}, {"hop": 5, "between_forms": ["E", "C"], "atoms_that_move_A": [["Rh", 2.78]], "Rh_at_the_top": {"height_A": 1.55, "neighbours_A": {"P": [2.25], "Rh": [2.51, 2.53, 2.58, 2.58]}, "next_atom_beyond_those_A": 2.85, "Voronoi_volume_A3": 16.7, "Bader_charge_e": -0.03}, "top_over_its_two_ends_eV": {"r²SCAN": [0.59, 1.04]}, "top_over_the_lowest_form_eV": {"r²SCAN": 1.37}}], "lowest_route_along_[1-10]": {"hops_in_a_repeat": 6, "repeat_A": {"[1-10]": 2.69, "[11-4]": 0.0}, "highest_hop": 3, "migration_barrier_eV": {"r²SCAN": 0.61, "PBEsol": 0.66, "RPBE": 0.54}}, "lowest_route_along_[11-4]": {"hops_in_a_repeat": 16, "repeat_A": {"[1-10]": 2.69, "[11-4]": 8.06}, "highest_hop": 5, "migration_barrier_eV": {"r²SCAN": 1.37, "PBEsol": 1.57, "RPBE": 1.26}}}, {"defect": "P as an interstitial, or on a site beside an interstitial Rh atom", "searched": {"PET-MAD": {"starts": 141, "forms": 41, "paths": 532}, "r²SCAN": {"forms": 3, "paths": 4, "further_tops_looked_at": 9}}, "forms": [{"form": "A", "P": {"height_A": 0.47, "neighbours_A": {"Rh": [2.19, 2.24, 2.24, 2.31, 2.37, 2.37, 2.55, 2.55]}, "next_atom_beyond_those_A": 3.39, "Voronoi_volume_A3": 11.1, "from_the_nearest_Rh_site_A": 2.04, "Bader_charge_e": 0.19}, "over_the_lowest_form_eV": {"r²SCAN": 0.0}}, {"form": "B", "P": {"height_A": 0.18, "neighbours_A": {"Rh": [2.22, 2.28, 2.29, 2.29, 2.34, 2.48]}, "next_atom_beyond_those_A": 2.89, "Voronoi_volume_A3": 12.4, "from_the_nearest_Rh_site_A": 0.7, "Bader_charge_e": 0.17}, "Rh_atom_farthest_off_a_site": {"height_A": 0.23, "neighbours_A": {"Rh": [2.37, 2.38, 2.42, 2.44, 2.53, 2.55, 2.6, 2.6]}, "next_atom_beyond_those_A": 3.24, "Voronoi_volume_A3": 13.1, "from_the_nearest_Rh_site_A": 1.81}, "P_to_that_A": 4.59, "host_atoms_well_off_their_sites": 2, "over_the_lowest_form_eV": {"r²SCAN": 2.3}}], "lowest_form_over_the_lowest_state_of_P_here_eV": {"r²SCAN": 0.0, "PBEsol": 0.0, "RPBE": 0.0}, "main_hops": [{"hop": 1, "between_forms": ["A", "A"], "atoms_that_move_A": [["P", 2.69]], "P_at_the_top": {"height_A": 0.75, "neighbours_A": {"Rh": [2.14, 2.15, 2.18, 2.25, 2.43, 2.55]}, "next_atom_beyond_those_A": 2.94, "Voronoi_volume_A3": 11.9, "Bader_charge_e": 0.33}, "top_over_its_two_ends_eV": {"r²SCAN": [0.77, 0.77]}, "top_over_the_lowest_form_eV": {"r²SCAN": 0.77}}, {"hop": 2, "between_forms": ["A", "B"], "atoms_that_move_A": [["P", 2.95], ["Rh", 2.76], ["Rh", 2.36], ["Rh", 1.87], ["Rh", 1.22]], "P_at_the_top": {"height_A": 0.93, "neighbours_A": {"Rh": [2.22, 2.3, 2.32, 2.33, 2.36, 2.44, 2.53]}, "next_atom_beyond_those_A": 2.88, "Voronoi_volume_A3": 11.5, "Bader_charge_e": 0.12}, "top_over_its_two_ends_eV": {"r²SCAN": [3.1, 0.79]}, "top_over_the_lowest_form_eV": {"r²SCAN": 3.1}}], "lowest_route_along_[1-10]": {"hops_in_a_repeat": 1, "repeat_A": {"[1-10]": 2.69, "[11-4]": 0.0}, "highest_hop": 1, "migration_barrier_eV": {"r²SCAN": 0.77, "PBEsol": 0.8, "RPBE": 0.69}}, "lowest_route_along_[11-4]": {"hops_in_a_repeat": 4, "repeat_A": {"[1-10]": 0.0, "[11-4]": 8.06}, "highest_hop": 2, "migration_barrier_eV": {"r²SCAN": 3.1, "PBEsol": 3.21, "RPBE": 2.82}}}], "result": {"in the perfect crystal": {"carried_in_r²SCAN_by": "P in place of Rh, with one Rh vacancy", "activation_energy_eV": {"r²SCAN": 2.07, "PBEsol": 2.51, "RPBE": 1.89}}, "along [1-10]": {"carried_in_r²SCAN_by": "P as an interstitial, or on a site beside an interstitial Rh atom", "activation_energy_eV": {"r²SCAN": 0.77, "PBEsol": 0.8, "RPBE": 0.69}}, "along [11-4]": {"carried_in_r²SCAN_by": "P in place of Rh, with one Rh vacancy", "activation_energy_eV": {"r²SCAN": 2.94, "PBEsol": 3.13, "RPBE": 2.71}}, "segregation_energy_eV_negative_if_bound": {"r²SCAN": -1.75, "PBEsol": -1.64, "RPBE": -1.68}, "easiest_top_over_the_lowest_state_in_the_perfect_crystal_eV": {"r²SCAN": -0.99, "PBEsol": -0.84, "RPBE": -0.99}, "easiest_direction_less_the_perfect_crystal_eV": {"r²SCAN": -1.31, "PBEsol": -1.71, "RPBE": -1.21}, "agreement": "The methods agree on the sign. In r²SCAN, PBEsol and RPBE the activation energy is lower along the boundary. They span 0.50 eV, or 29% of the largest.", "with_the_segregation_energy_counted": {"about": "That difference plus the segregation energy is the change in the activation energy of the flux of P, while it's dilute and in equilibrium with the perfect crystal. A strongly bound one soon fills its sites, and then gains less.", "easiest_direction_less_the_perfect_crystal_eV": {"r²SCAN": -3.06, "PBEsol": -3.35, "RPBE": -2.89}, "agreement": "The methods agree on the sign. In r²SCAN, PBEsol and RPBE that flux has a lower activation energy along the boundary. They span 0.46 eV, or 14% of the largest."}, "log10_rates": {"about": "The common logarithm of (kT/h) exp(−E/kT), per second, with that activation energy as E. The prefactor is assumed, and entropies and correlation are left out, so it may be off by a few powers of ten.", "at_100_C": {"easiest direction": {"r²SCAN": 2.5, "PBEsol": 2.1, "RPBE": 3.6, "spread": 1.5}, "perfect crystal": {"r²SCAN": -15.1, "PBEsol": -21.0, "RPBE": -12.6, "spread": 8.4}}, "at_400_C": {"easiest direction": {"r²SCAN": 7.4, "PBEsol": 7.2, "RPBE": 8.0, "spread": 0.8}, "perfect crystal": {"r²SCAN": -2.4, "PBEsol": -5.6, "RPBE": -1.0, "spread": 4.6}}}}, "structures": {"of": "P as an interstitial, or on a site beside an interstitial Rh atom, at the boundary, relaxed in r²SCAN", "cell_A": [[5.3749, 8.0623, 0.0], [-5.3749, 8.0623, 0.0], [0.0, 0.0, 24.6096]], "boundary_at_z_A": 12.3, "symbols": "Rh Rh Rh Rh Rh Rh Rh Rh Rh Rh Rh Rh Rh Rh Rh Rh Rh Rh Rh Rh Rh Rh Rh Rh Rh Rh Rh Rh Rh Rh Rh Rh Rh Rh Rh Rh Rh Rh Rh Rh Rh Rh Rh Rh Rh Rh Rh Rh Rh Rh Rh Rh Rh Rh Rh Rh Rh Rh Rh Rh Rh Rh Rh Rh Rh Rh Rh Rh Rh Rh Rh Rh Rh Rh Rh Rh Rh Rh Rh Rh Rh Rh Rh Rh Rh Rh Rh Rh Rh Rh Rh Rh Rh Rh Rh Rh Rh Rh Rh Rh Rh Rh Rh Rh Rh Rh Rh Rh Rh Rh Rh Rh Rh Rh Rh Rh Rh Rh Rh Rh Rh Rh Rh Rh Rh Rh Rh Rh Rh Rh Rh Rh Rh Rh Rh Rh Rh Rh Rh Rh Rh Rh Rh Rh Rh Rh Rh Rh Rh Rh Rh Rh P", "lowest_form_A": [[-2.02, 10.11, 0.55], [-0.67, 12.27, 1.1], [-2.02, 14.61, 1.68], [-0.67, 10.58, 22.92], [-2.02, 8.24, 23.51], [-0.67, 14.14, 24.06], [0.67, 2.05, 0.55], [2.02, 4.21, 1.1], [0.67, 6.54, 1.68], [2.02, 2.51, 22.92], [0.67, 0.18, 23.51], [2.02, 6.08, 24.06], [0.67, 10.11, 0.55], [2.02, 12.27, 1.1], [0.67, 14.61, 1.68], [2.02, 10.58, 22.92], [0.67, 8.24, 23.51], [2.02, 14.14, 24.06], [3.36, 10.11, 0.55], [4.7, 12.27, 1.1], [3.36, 14.61, 1.68], [4.7, 10.58, 22.92], [3.36, 8.24, 23.51], [4.7, 14.14, 24.06], [-0.67, 8.73, 2.35], [-2.02, 10.98, 3.0], [-0.67, 13.22, 3.6], [-2.02, 15.45, 4.23], [-0.67, 9.62, 4.88], [-2.02, 11.88, 5.49], [-0.67, 14.1, 6.13], [-2.02, 8.26, 6.74], [-0.67, 10.52, 7.38], [-2.01, 12.75, 8.0], [-0.66, 14.98, 8.65], [-2.01, 9.15, 9.25], [-0.64, 11.41, 9.9], [-2.0, 13.64, 10.58], [-0.68, 15.92, 11.16], [-2.01, 10.01, 11.76], [-0.65, 14.11, 12.88], [-1.94, 11.88, 13.54], [-0.68, 9.58, 14.0], [-2.0, 15.46, 14.72], [-0.66, 13.23, 15.36], [-2.02, 10.96, 15.98], [-0.67, 8.74, 16.58], [-2.01, 14.57, 17.24], [-0.67, 12.3, 17.85], [-2.02, 10.08, 18.5], [-0.67, 15.93, 19.11], [-2.02, 13.66, 19.73], [-0.67, 11.43, 20.38], [-2.02, 9.2, 21.02], [-0.67, 15.02, 21.61], [-2.02, 12.76, 22.26], [2.02, 0.66, 2.34], [0.67, 2.92, 3.0], [2.02, 5.16, 3.6], [0.67, 7.39, 4.23], [2.02, 1.55, 4.85], [0.67, 3.82, 5.49], [2.02, 6.04, 6.13], [0.67, 0.2, 6.75], [2.02, 2.43, 7.31], [0.67, 4.69, 8.0], [2.02, 6.93, 8.65], [0.67, 1.08, 9.25], [2.02, 3.3, 9.8], [0.65, 5.58, 10.58], [2.02, 7.92, 11.16], [0.66, 1.95, 11.76], [2.02, 6.17, 12.89], [0.59, 3.82, 13.54], [2.01, 1.52, 14.03], [0.66, 7.4, 14.72], [2.01, 5.16, 15.39], [0.67, 2.9, 15.98], [2.02, 0.68, 16.58], [0.67, 6.5, 17.24], [2.01, 4.24, 17.86], [0.67, 2.02, 18.5], [2.02, 7.86, 19.11], [0.67, 5.6, 19.73], [2.01, 3.36, 20.39], [0.67, 1.14, 21.02], [2.01, 6.95, 21.6], [0.67, 4.7, 22.26], [2.02, 8.73, 2.36], [0.67, 10.98, 3.0], [2.02, 13.22, 3.6], [0.67, 15.44, 4.22], [2.02, 9.62, 4.89], [0.67, 11.88, 5.5], [2.02, 14.1, 6.13], [0.67, 8.26, 6.76], [2.02, 10.52, 7.38], [0.67, 12.76, 8.04], [2.02, 14.97, 8.67], [0.67, 9.17, 9.27], [2.02, 11.42, 9.93], [0.67, 13.6, 10.62], [2.02, 15.92, 11.17], [0.66, 10.05, 11.76], [2.01, 14.1, 12.86], [0.68, 11.93, 13.41], [2.01, 9.59, 14.0], [0.67, 15.47, 14.7], [2.02, 13.22, 15.34], [0.67, 10.97, 15.93], [2.02, 8.75, 16.57], [0.68, 14.57, 17.24], [2.01, 12.3, 17.84], [0.67, 10.08, 18.47], [2.02, 15.93, 19.12], [0.67, 13.66, 19.72], [2.01, 11.43, 20.38], [0.67, 9.2, 21.01], [2.01, 15.01, 21.61], [0.67, 12.76, 22.26], [4.7, 8.73, 2.35], [3.36, 10.98, 3.0], [4.7, 13.22, 3.6], [3.36, 15.44, 4.22], [4.7, 9.62, 4.88], [3.36, 11.88, 5.5], [4.7, 14.1, 6.13], [3.36, 8.26, 6.76], [4.7, 10.52, 7.38], [3.36, 12.76, 8.04], [4.69, 14.98, 8.65], [3.36, 9.17, 9.27], [4.68, 11.41, 9.9], [3.36, 13.6, 10.62], [4.71, 15.92, 11.16], [3.36, 10.05, 11.76], [4.68, 14.11, 12.88], [3.35, 11.93, 13.41], [4.7, 9.58, 14.01], [3.36, 15.47, 14.7], [4.69, 13.23, 15.36], [3.36, 10.97, 15.93], [4.7, 8.74, 16.58], [3.35, 14.57, 17.24], [4.7, 12.3, 17.85], [3.36, 10.08, 18.47], [4.7, 15.93, 19.11], [3.36, 13.66, 19.72], [4.7, 11.43, 20.38], [3.36, 9.2, 21.01], [4.7, 15.02, 21.61], [3.36, 12.76, 22.26], [-3.36, 12.17, 11.84]], "top_of_the_easiest_route_A": [[-2.02, 10.11, 0.55], [-0.67, 12.27, 1.1], [-2.02, 14.61, 1.68], [-0.67, 10.58, 22.92], [-2.02, 8.24, 23.51], [-0.67, 14.14, 24.06], [0.67, 2.05, 0.55], [2.02, 4.21, 1.1], [0.67, 6.54, 1.68], [2.02, 2.51, 22.92], [0.67, 0.18, 23.51], [2.02, 6.08, 24.06], [0.67, 10.11, 0.55], [2.02, 12.27, 1.1], [0.67, 14.61, 1.68], [2.02, 10.58, 22.92], [0.67, 8.24, 23.51], [2.02, 14.14, 24.06], [3.36, 10.11, 0.55], [4.7, 12.27, 1.1], [3.36, 14.61, 1.68], [4.7, 10.58, 22.92], [3.36, 8.24, 23.51], [4.7, 14.14, 24.06], [-0.68, 8.73, 2.35], [-2.02, 10.99, 3.0], [-0.68, 13.23, 3.6], [-2.02, 15.46, 4.23], [-0.68, 9.64, 4.88], [-2.02, 11.9, 5.5], [-0.68, 14.12, 6.12], [-2.02, 8.27, 6.75], [-0.69, 10.54, 7.38], [-2.03, 12.79, 7.99], [-0.64, 15.03, 8.61], [-2.03, 9.16, 9.26], [-0.68, 11.44, 9.93], [-1.99, 13.9, 10.48], [-0.66, 16.0, 11.23], [-2.0, 9.9, 11.86], [-0.64, 14.07, 12.87], [-1.95, 11.85, 13.64], [-0.65, 9.55, 14.06], [-2.01, 15.43, 14.69], [-0.64, 13.21, 15.38], [-2.01, 10.9, 16.04], [-0.66, 8.7, 16.58], [-2.0, 14.54, 17.24], [-0.66, 12.28, 17.86], [-2.01, 10.05, 18.52], [-0.66, 15.91, 19.11], [-2.01, 13.65, 19.72], [-0.66, 11.41, 20.39], [-2.01, 9.19, 21.02], [-0.67, 15.01, 21.6], [-2.02, 12.76, 22.26], [2.01, 0.67, 2.34], [0.67, 2.93, 3.0], [2.01, 5.17, 3.6], [0.66, 7.4, 4.23], [2.01, 1.57, 4.85], [0.66, 3.83, 5.49], [2.0, 6.07, 6.12], [0.68, 0.23, 6.74], [2.02, 2.45, 7.33], [0.65, 4.72, 8.01], [1.98, 6.98, 8.62], [0.66, 1.11, 9.26], [1.9, 3.33, 9.81], [0.65, 5.58, 10.57], [2.0, 7.94, 11.21], [0.68, 1.98, 11.76], [2.03, 6.0, 12.84], [0.67, 3.82, 13.47], [2.0, 1.49, 14.06], [0.69, 7.36, 14.69], [2.02, 5.14, 15.38], [0.68, 2.88, 15.95], [2.02, 0.64, 16.58], [0.68, 6.48, 17.24], [2.02, 4.22, 17.86], [0.68, 2.0, 18.48], [2.02, 7.85, 19.11], [0.68, 5.59, 19.73], [2.02, 3.35, 20.39], [0.67, 1.13, 21.01], [2.02, 6.94, 21.6], [0.67, 4.7, 22.26], [2.01, 8.73, 2.36], [0.67, 10.99, 3.0], [2.01, 13.23, 3.6], [0.66, 15.45, 4.22], [2.0, 9.64, 4.89], [0.66, 11.9, 5.51], [2.01, 14.11, 6.14], [0.65, 8.29, 6.75], [2.0, 10.53, 7.39], [0.65, 12.77, 8.05], [2.01, 14.99, 8.66], [0.64, 9.2, 9.28], [1.99, 11.44, 9.94], [0.69, 13.65, 10.6], [2.0, 15.91, 11.16], [0.66, 10.05, 11.78], [2.03, 14.06, 12.86], [0.71, 11.9, 13.45], [2.03, 9.56, 14.0], [0.68, 15.43, 14.69], [2.04, 13.2, 15.35], [0.68, 10.94, 15.95], [2.03, 8.72, 16.57], [0.69, 14.55, 17.24], [2.02, 12.28, 17.85], [0.68, 10.06, 18.48], [2.02, 15.91, 19.12], [0.68, 13.65, 19.73], [2.02, 11.41, 20.38], [0.68, 9.19, 21.01], [2.02, 15.01, 21.61], [0.67, 12.76, 22.26], [4.7, 8.73, 2.35], [3.35, 10.99, 3.0], [4.7, 13.23, 3.6], [3.35, 15.45, 4.23], [4.7, 9.64, 4.88], [3.35, 11.89, 5.51], [4.69, 14.11, 6.13], [3.35, 8.29, 6.76], [4.69, 10.53, 7.38], [3.34, 12.77, 8.04], [4.69, 15.0, 8.66], [3.34, 9.19, 9.29], [4.66, 11.43, 9.92], [3.36, 13.61, 10.61], [4.72, 15.9, 11.15], [3.35, 10.08, 11.76], [4.72, 14.06, 12.86], [3.38, 11.91, 13.43], [4.71, 9.56, 13.99], [3.38, 15.43, 14.69], [4.72, 13.2, 15.35], [3.37, 10.94, 15.93], [4.71, 8.72, 16.57], [3.37, 14.54, 17.24], [4.71, 12.28, 17.84], [3.37, 10.06, 18.47], [4.71, 15.91, 19.12], [3.36, 13.65, 19.73], [4.71, 11.41, 20.38], [3.36, 9.19, 21.01], [4.7, 15.01, 21.61], [3.36, 12.76, 22.26], [-2.37, 12.09, 11.56]]}, "notes_on_the_results": {"doubts": ["For P as an interstitial, or on a site beside an interstitial Rh atom, at the boundary: its highest hop along [11-4] moves 5 atoms at once, by 11.2 Å in all, in a cell only 9.7 Å wide, so its barrier may depend on that width."]}, "run_times": ["search for forms and paths on the learned potential PET-MAD, 25 runs (107 to 153 atoms): 2 to 1,940 s each on 8 vCPUs (AMD EPYC, Intel Xeon).", "search for forms and paths on the learned potential PET-MAD, 2 runs (151 to 153 atoms): 6,479 to 8,453 s each on 16 vCPUs (AMD EPYC).", "force constants on the learned potential PET-MAD, from which DFT's optimiser starts, 13 runs (151 to 153 atoms): 44 to 200 s each on 8 vCPUs (AMD EPYC, Intel Xeon).", "r²SCAN relaxations of forms, paths and saddles in the DFT code, 17 runs (151 to 153 atoms): 14 to 123 s each on one H100.", "r²SCAN single point, with a search for lower electronic states, in the DFT code, 22 runs (107 to 153 atoms): 33 to 67 s each on one H100.", "PBEsol stresses of the perfect crystal, for its lattice, in the DFT code (1 atoms): 6 s on 16 vCPUs (AMD EPYC).", "PBEsol single point, with a search for lower electronic states, in the DFT code, 8 runs (151 to 153 atoms): 24 to 35 s each on one H100.", "RPBE stresses of the perfect crystal, for its lattice, in the DFT code (1 atoms): 5 s on 16 vCPUs (AMD EPYC).", "RPBE single point, with a search for lower electronic states, in the DFT code, 8 runs (151 to 153 atoms): 25 to 30 s each on one H100.", "r²SCAN single point, with a search for lower electronic states, in the DFT code, 2 runs (108 to 152 atoms): 39 to 58 s each on one H200.", "PBEsol single point, with a search for lower electronic states, in the DFT code (152 atoms): 22 s on one H200.", "RPBE single point, with a search for lower electronic states, in the DFT code (152 atoms): 24 s on one H200.", "r²SCAN relaxations of forms, paths and saddles in the DFT code, 11 runs (107 to 109 atoms): 252 to 2,412 s each on 8 vCPUs (AMD EPYC, Intel Xeon).", "PBEsol single point, with a search for lower electronic states, in the DFT code, 6 runs (107 to 109 atoms): 139 to 561 s each on 8 vCPUs (AMD EPYC, AMD EPYC 9755).", "RPBE single point, with a search for lower electronic states, in the DFT code, 6 runs (107 to 109 atoms): 259 to 474 s each on 8 vCPUs (AMD EPYC, AMD EPYC 9755)."]}